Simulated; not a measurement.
{"formula": "Hf5NbMn6", "space_group": "Immm", "property": "magnetic ordering temperature, exchange couplings and magnons", "method": {"name": "r²SCAN linear response, with a classical Monte Carlo", "program": "The DFT code and UppASD 6.0.2"}, "notes": ["These values belong to the calculated collinear order, which may well not be the real one, and another order would have others.", "The spins are turned slightly, with all the electrons free to relax, and the energy is mapped on E = −Σ J e·e over pairs of unit vectors, so a positive J favours parallel spins.", "The Curie–Weiss temperature is much rougher than an ordering temperature, and can have the wrong sign where couplings compete.", "A coupling's neighbours are the number of such pairs that an atom of its first site has, on average.", "An element's sites are numbered as they come in the structure.", "The values leave out spin–orbit coupling.", "The remaining notes are on the crystal's structure and ground state.", "r²SCAN can give a metal moments that are too large, or that the real one lacks, and can choose the wrong order.", "r²SCAN's large moments on Mn made several metals' volumes over 5% too large in our tests."], "structure": {"cell": {"a": 4.632, "b": 6.692, "c": 13.737}, "sites": [["Hf", "2a", 0, 0, 0], ["Hf", "4i", 0, 0, 0.3164], ["Hf", "4j", 0.5, 0, 0.1609], ["Nb", "2d", 0.5, 0, 0.5], ["Mn", "4h", 0, 0.2241, 0.5], ["Mn", "8l", 0, 0.2796, 0.1529]], "relaxed_in": "r²SCAN", "starting_structure": "a guess, made by putting other elements into a known structure and scaling its cell"}, "values": {"curie_temperature_K": 1130, "mean_field_temperature_K": 1500, "curie_weiss_temperature_K": 1490, "model_keeps_the_order": true, "magnon_bandwidth_meV": 547, "spin_wave_stiffness_meV_Å2": 830, "exchange_stiffness_pJ_per_m": 23, "mean_spins_with_what_they_induce_μB": {"Mn1": 2.47, "Mn2": 2.5}, "chief_couplings": [{"pair": "Mn2–Mn2", "distance_Å": 2.95, "neighbours": 1, "J_meV": 100.7}, {"pair": "Mn2–Mn2", "distance_Å": 3.55, "neighbours": 2, "J_meV": 36.0}, {"pair": "Mn2–Mn2", "distance_Å": 3.74, "neighbours": 1, "J_meV": 43.8}, {"pair": "Mn2–Mn2", "distance_Å": 5.13, "neighbours": 1, "J_meV": 48.6}, {"pair": "Mn1–Mn1", "distance_Å": 3.0, "neighbours": 1, "J_meV": 36.6}, {"pair": "Mn1–Mn1", "distance_Å": 3.69, "neighbours": 1, "J_meV": 52.7}, {"pair": "Mn1–Mn2", "distance_Å": 3.13, "neighbours": 4, "J_meV": 53.3}]}, "ground_state": {"method": "r²SCAN", "program": "dft", "energy_above_hull_meV_per_atom": 123, "magnetic_order": "ferrimagnetic"}, "notes_on_the_results": {"notes": ["In this calculation it is a metal. The moments on Hf1 (0.57 μB), Hf2 (0.50 μB), Hf3 (0.63 μB) and Nb (1.23 μB) count as induced, and not as spins. Induced moments are by Hirshfeld's partitioning.", "All of one atom's couplings add up to: Mn1 +323, Mn2 +414 meV. The model fades them out between 12 and 24 Å, and each sum is of the faded ones, though the chief couplings are given whole.", "In the model this order is stable against every small turn, so no spiral, canting or other order lies lower.", "The magnons are from linear spin-wave theory without anisotropy. Their stiffness is the geometric mean of three principal values that run from 740 to 910 meV Å². The higher magnons would be broadened by the electrons' spin flips.", "The response is on a k-mesh of 432 points, with a smearing of 0.1 eV.", "A metal's distant couplings converge slowly. In our test on 142 metals of up to 16 atoms, by the force theorem, a k-mesh 1.5 times as fine, with the couplings faded out by 36 Å, changed the mean-field temperature by a median 1%. It changed those stiffnesses and magnon speeds that we would give as values by a median 3%, and one in ten by over 14%, and it reversed the order's stability against small turns in 9 of the metals."]}, "run_times": {"this_property": ["r²SCAN single point (12 atoms, 64 k-points, spin-polarised, light settings): 27 s on 4 vCPUs (Intel Xeon).", "r²SCAN single point with exchange couplings (12 atoms, 432 k-points, spin-polarised): 16 min on 16 vCPUs (Intel Xeon).", "UppASD, classical Heisenberg Monte Carlo temperature scan with the model's ground state and spin waves (6 spins and 4,918 couplings per cell, supercells of some thousands of spins): 6.7 min on 4 vCPUs (Intel Xeon).", "Together these used 4.7 vCPU-hours."]}}